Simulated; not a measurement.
{"step": "CH* → C* + H*", "face": "TaSi₂(10-12)", "method": "r²SCAN+rVV10 single points in two plane-wave PAW programs, our DFT code and VASP 6.6.1 (at 600 eV, mostly on its GW or hard potentials, with real-space projectors and from a rough start in RPBE), on a saddle and the minima on its two sides, as rev-vdW-DF2 made them from a learned potential's path. They share the slab of 87 atoms, the k-mesh and the smearing. Both values are without spin, so that they can be compared. rev-vdW-DF2 found no moment at the saddle, though r²SCAN may have a lower, magnetic state. The minima needn't be the lowest states of the reactants and products, and a star marks what is adsorbed. This tests the programs, and says nothing of the functional's own error.", "bonded": {"before": "C to 1 Si and 2 Ta", "top": "C to 1 Si and 2 Ta; H to 1 Ta", "after": "C to 1 Si and 2 Ta; H to 1 Si and 1 Ta"}, "top_above_the_minimum_before_it_eV": {"our DFT code": 1.385, "VASP": 1.387, "difference": "0.002 eV, 0.1% of their mean size"}, "top_above_the_minimum_after_it_eV": {"our DFT code": 0.572, "VASP": 0.574, "difference": "0.002 eV, 0.3% of their mean size"}, "run_times": ["r²SCAN+rVV10 single point on a slab in our DFT code, with a search for lower electronic states, 3 runs (89 atoms): 129 to 324 s each on 16 vCPUs (AMD EPYC, Intel Xeon)."]}